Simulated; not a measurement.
{"formula": "CdSnTeO6", "space_group": "P321", "property": "Bader charges", "method": {"name": "r²SCAN, with Bader's analysis of the density", "program": "our DFT code", "known_error": "In our tests on over 100 crystals, our DFT code's and VASP's mean charges of an element differed by 0.01 e in the median, and by about 0.3 e at most, in perchlorates, where our DFT code's match a calculation with all the electrons."}, "notes": ["Sites are numbered by element in the order of the structure's list, and are given only where an element's atoms differ by 0.05 e or more.", "A Bader charge is not an oxidation state: in a salt it's usually smaller, and in an alloy it also counts how the atoms share the space.", "Our own script averages the atoms' charges, and gives any maximum of the density on a bond between two like atoms of a non-metal or metalloid to those atoms.", "The values leave out spin–orbit coupling.", "The remaining notes are on the crystal's structure and ground state.", "The gap of an oxide of Zn, Cd, In or tetravalent Sn in r²SCAN is often half the real one."], "structure": {"cell": {"a": 8.905, "c": 4.942}, "sites": [["Cd", "3e", 0.3755, 0, 0], ["Sn", "3f", 0.7028, 0, 0.5], ["Te", "1a", 0, 0, 0], ["Te", "2d", "1/3", "2/3", 0.4946], ["O", "6g", 0.0974, 0.2036, 0.2252], ["O", "6g", 0.1293, 0.5989, 0.2798], ["O", "6g", 0.2273, 0.771, 0.7111]], "relaxed_in": "r²SCAN", "starting_structure": "a guess, made by putting other elements into another crystal's structure, and relaxing or resizing it with learned potentials"}, "values": {"mean_charges_e": {"Cd": 1.43, "Sn": 2.61, "Te": 3.45, "O": -1.25}, "charges_of_unlike_sites_e": {"Te1": 3.48, "Te2": 3.43}, "mean_basin_volumes_Å3": {"Cd": 14.1, "Sn": 10.2, "Te": 8.5, "O": 13.4}}, "ground_state": {"method": "r²SCAN", "program": "our DFT code", "energy_above_hull_meV_per_atom": 0, "magnetic_order": "none"}, "notes_on_the_results": {"notes": ["The remaining notes are on the crystal's structure and ground state.", "An estimate puts this formula's other structure higher. It rests on a stored DFT result in our DFT code's r²SCAN+rVV10, shifted by a fit to the scale of our DFT code's r²SCAN. Only the shift depends on a structure that a learned potential relaxed."]}, "run_times": {"this_property": ["Our DFT code, r²SCAN single point with Bader charges (27 atoms, 144 k-points): 13 s on 16 vCPUs (AMD EPYC)."]}}